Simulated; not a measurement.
{"film": "amorphous In–Ga–Zn oxide (In:Ga:Zn = 4:1:1)", "defect": "an oxygen vacancy", "series": "Oxygen vacancies in amorphous In–Ga–Zn oxide (In:Ga:Zn = 4:1:1), from site to site", "method": "Plane-wave PAW DFT in our DFT code, at the one k-point (¼, ¼, ¼) and at the film's own fixed lattice. r²SCAN found the structures, with the middle of a smooth cutoff at 330 eV in the searches and then at 540 eV. HSE06, DD-PBE0 and HISS are single points at those structures, at 510 eV. DD-PBE0 has 1/ε∞ = 0.257 of exact exchange, by the film's calculated ε∞, and HISS is a double range-separated hybrid. An even number of electrons was relaxed without spin, and then tested for a lower magnetic state in r²SCAN, but in the hybrids only at saddles with a narrow gap. \"HSE06, relaxed\" is no single point, but has each structure converged again in HSE06. At each charge DFT relaxed starting structures about the site, and for a full shell that stayed there a learned potential proposed more. The lowest form at the site was taken, which needn't be the lowest in the cell. Where hops were searched, it then settled, step by step, into any lower minimum that it reaches with its electrons kept, either over less than 0.2 eV or, if that minimum is no hop away, by a way no higher than its lowest hop. Values are for the settled form unless they say otherwise. A vacancy lies at that O site of the perfect film which is left over when all O are matched to those by the least movement, so it can move while trapped electrons stay on some of the same metals. An ionised one often settles at another site, and its main level then includes that move. Annealing, which wasn't done, would let an ionised one find lower sites and the glass close up further about it, and so raise its levels. A hop moves an O or H by over 1.5 Å to another site, or changes what an H is bonded to. It keeps any trapped electrons at every minimum and saddle on its way, and in r²SCAN has a barrier back of at least 0.15 eV. Its barrier is r²SCAN's highest saddle over the start, with no zero-point energy or correction for images. Where it has several, those within 0.1 eV of that one were tested too, and some lower ones, as where its prefactor is large. Its rate adds the waiting time over any of them that lengthens the wait by a quarter or more in some method. An untested one may still be the slowest. A rate is along that one way, and counts no time in any minimum but the start. A hop's end may fall further. A single hop may be undone, so these aren't the activation energies of diffusion. Climbing-image nudged elastic bands (NEBs) ran towards the likeliest neighbouring minima. A saddle was sought at each hump, and any that converged was relaxed down both sides, until saddles, or NEBs with no hump, joined the two ends, or a few rounds had run. The lowest hops found are given, with each sort of end in turn. Rates are from harmonic transition-state theory with quantum modes and no thermal expansion, times Skodje and Truhlar's tunnelling factor for a parabolic barrier. A prefactor is one saddle's rate divided by exp(−barrier/kT), so it includes the zero-point energy, which the barrier leaves out. Every method's rate has r²SCAN's prefactor, in which any other mode within 15 cm⁻¹ of zero counts as 15. The modes are the whole cell's, at the lower cutoff. Structures and charges are r²SCAN's. In, Ga and Zn count as bonded to O within 2.65, 2.35 and 2.5 Å, and to H within 2.45, 2.2 and 2.25. A bond to O is broken or made if it passes that by 0.15 Å on both sides. Coordinates are in Å from the O, the vacant site, the H or the middle of two H.", "film's_making": "The film is modelled by 7 cubic, periodic and stoichiometric cells of 174 atoms, with no surface and no hydrogen of their own. A learned potential cooled each from a melt, at 10 K/ps from 1,900 to 700 K, at no pressure. 1 more of this film's cells was dropped for beginning to crystallise. r²SCAN relaxed the cells to zero pressure, though a cube keeps a shear stress of about 1 GPa, and aged them: it put a vacancy (neutral, and +2) or a proton at each O, or a hydride beside each metal atom, relaxed, undid that and relaxed again, and kept any form that was over 0.04 eV lower with no O–O or metal–metal bond. A wider search can still find lower ones. A sputtered or ALD film isn't made so, and its structure may differ.", "known_errors": "At 34 sites r²SCAN's search was repeated with twice the effort and another seed. Of their 50 lowest barriers, 37 stayed within 0.05 eV. The rest moved by a median of 24%, and three several-fold, mostly as the defect began in another form. At the full cutoff and with opposite finite differences, 12 hops' r²SCAN prefactors moved by 0.08 of a decade (root mean square; 20%), but the harmonic approximation itself wasn't tested. Converged again in cells eight times as large, in r²SCAN at the lower cutoff, 61 barriers moved by 0.10 eV (root mean square; 12% of their mean), and most where the defect rearranges the film widely. Nine more had saddles whose filled level lay over r²SCAN's conduction edge or within 0.3 eV of it, and at least four of those ionised. Even with their electrons kept at the defect, the nine fell by 25% on average (17% in HSE06 at those structures), and two by over 75%. At the same structures, 31 r²SCAN barriers differed in VASP by 0.05 eV (root mean square; 6%). Against the RPA at the same structures, 36 barriers of defects with H were on average 12% lower in r²SCAN, and 7 to 8% in HSE06 and DD-PBE0, while HISS's scattered by 12%. For 24 of bare vacancies, the root mean square difference was 5% in HSE06 and DD-PBE0, 10% in r²SCAN and 14% in HISS. ", "lab_check": "We found no measured barrier or rate that is known to be this defect's, so these values are unchecked. Models of films' anneals and transistors' drift that were built on like calculations have missed their tests against measurements.", "cell": {"atoms": "In48 Ga12 Zn12 O102", "side_Å": 13.18, "film's_density_g/cm³": 6.37}, "site": "cell 3, site 163 (In4), an O that was chosen at random, apart from its cell's others", "charges": [{"charge": "+2", "start": {"vacant_O_site_in_the_perfect_film": {"its_metals_(and_how_many_O_each_has)": "In at 2.09 Å (5 O), In at 2.10 Å (6 O), In at 2.12 Å (6 O), In at 2.36 Å (6 O)", "Bader_charge_e": -1.3, "electron's_potential_energy_over_the_mean_at_O_eV": 0.45}}, "search": "12 relaxations at neighbouring places, 17 NEBs and 23 saddles", "hops": [{"hop": "the vacancy moves", "saddles_on_the_way": 1, "film's_change": {"furthest_move": "O by 2.00 Å", "move_over_0.5_Å": "3 O", "bonds_broken": "3 In–O and 1 Ga–O", "bonds_made": "2 In–O"}, "saddle": {"its_unstable_mode_moves_most": "O", "moving_O's_metals": "In at 2.04 Å (5 O), In at 2.06 Å (5 O)", "atoms_within_3.5_Å_of_the_moving_O_xyz": "O 0.00 0.00 0.00; In 1.80 -0.26 0.91; In -0.84 -0.59 -1.79; O 0.70 1.45 2.16; O -2.47 -0.99 -0.43; In -0.18 2.65 0.60; In -1.42 -2.39 0.86; O -2.05 2.19 -0.27; Ga -2.91 0.72 0.35; O 2.84 -1.40 -0.56; O 3.03 1.25 0.01; O -2.50 0.49 2.12; O 0.36 -2.11 -2.56; Zn -0.82 0.62 3.20; O -0.89 0.73 -3.28", "imaginary_wavenumber_cm⁻¹": 159}, "end": {"metals_about_the_emptied_site": "In3"}, "end_over_the_start_eV": {"r²SCAN": -0.29, "HSE06": -0.36, "DD-PBE0": -0.37, "HISS": -0.47, "HSE06, relaxed": -0.36}, "barrier_eV": {"r²SCAN": 0.42, "HSE06": 0.45, "DD-PBE0": 0.46, "HISS": 0.51, "HSE06, relaxed": 0.45}, "barrier's_range_across_methods": {"eV": 0.09, "percent_of_their_mean": 19}, "zero-point_change_eV": -0.02, "rates": {"100 °C": {"prefactor_THz": 58.0, "log10_of_the_rate_per_second": {"r²SCAN": 8.1, "HSE06": 7.6, "DD-PBE0": 7.6, "HISS": 6.9, "HSE06, relaxed": 7.7}, "range_in_decades": 1.2}, "250 °C": {"prefactor_THz": 56.0, "log10_of_the_rate_per_second": {"r²SCAN": 9.7, "HSE06": 9.4, "DD-PBE0": 9.4, "HISS": 8.8, "HSE06, relaxed": 9.5}, "range_in_decades": 0.8}, "400 °C": {"prefactor_THz": 55.0, "log10_of_the_rate_per_second": {"r²SCAN": 10.6, "HSE06": 10.3, "DD-PBE0": 10.3, "HISS": 9.9, "HSE06, relaxed": 10.4}, "range_in_decades": 0.7}}}, {"hop": "the vacancy moves", "saddles_on_the_way": 3, "film's_change": {"furthest_move": "O by 3.06 Å", "move_over_0.5_Å": "6 O", "bonds_broken": "9 In–O", "bonds_made": "7 In–O"}, "saddle": {"its_unstable_mode_moves_most": "O", "moving_O's_metals": "In at 2.03 Å (4 O), In at 2.25 Å (6 O), In at 2.41 Å (6 O), In at 2.51 Å (6 O)", "atoms_within_3.5_Å_of_the_moving_O_xyz": "O 0.00 0.00 0.00; In -0.71 0.61 1.80; In 0.27 -1.57 -1.59; In 2.20 -0.82 0.55; In -2.09 0.43 -1.32; O 2.25 -0.42 -1.50; O -2.64 -1.00 0.06; O 0.98 -2.72 0.15; O -0.68 -0.08 -2.86; O 0.24 2.41 1.95; Zn 2.71 1.47 -1.32; O 3.01 1.39 0.61; O 1.20 2.50 -2.13", "imaginary_wavenumber_cm⁻¹": 95}, "end": {"metals_about_the_emptied_site": "In4"}, "end_over_the_start_eV": {"r²SCAN": -0.16, "HSE06": -0.11, "DD-PBE0": -0.11, "HISS": -0.1}, "barrier_eV": {"r²SCAN": 0.88, "HSE06": 1.05, "DD-PBE0": 1.06, "HISS": 1.24, "HSE06, relaxed": 1.02}, "barrier's_range_across_methods": {"eV": 0.36, "percent_of_their_mean": 34}, "zero-point_change_eV": -0.09, "other_saddles_that_slow_it": [{"over_r²SCAN's_highest_eV": {"r²SCAN": -0.38, "HSE06": -0.5, "DD-PBE0": -0.5, "HISS": -0.62}, "imaginary_wavenumber_cm⁻¹": 148, "zero-point_change_eV": -0.03, "prefactor_THz": {"100 °C": 17.0, "250 °C": 16.0, "400 °C": 16.0}}], "rates": {"100 °C": {"prefactor_THz": 4900.0, "log10_of_the_rate_per_second": {"r²SCAN": 3.8, "HSE06": 1.6, "DD-PBE0": 1.4, "HISS": -1.0, "HSE06, relaxed": 1.9}, "range_in_decades": 4.8}, "250 °C": {"prefactor_THz": 3900.0, "log10_of_the_rate_per_second": {"r²SCAN": 7.1, "HSE06": 5.5, "DD-PBE0": 5.4, "HISS": 3.7, "HSE06, relaxed": 5.7}, "range_in_decades": 3.4}, "400 °C": {"prefactor_THz": 3500.0, "log10_of_the_rate_per_second": {"r²SCAN": 8.8, "HSE06": 7.7, "DD-PBE0": 7.6, "HISS": 6.3, "HSE06, relaxed": 7.9}, "range_in_decades": 2.5}}, "notes": ["At the end, relaxing in HSE06 led to another structure, with a move of 1.0 Å, so that has no value.", "Its prefactor is unusually large, as the modes are much softer at the saddle. The harmonic rate may be too high.", "Its rates count the other saddle given too, while the barrier and the prefactor beside them are those of r²SCAN's highest alone. A height over it is from single points at both saddles, as the search left them, with spin tested only at a narrow gap. Relaxed HSE06 takes HSE06's."]}, {"hop": "the vacancy moves", "saddles_on_the_way": 1, "film's_change": {"furthest_move": "O by 2.12 Å", "move_over_0.5_Å": "2 O and 2 In", "bonds_broken": "3 In–O and 1 Zn–O", "bonds_made": "4 In–O and 1 Zn–O"}, "saddle": {"its_unstable_mode_moves_most": "O", "moving_O's_metals": "In at 2.06 Å (5 O), In at 2.07 Å (5 O), In at 2.20 Å (6 O)", "atoms_within_3.5_Å_of_the_moving_O_xyz": "O 0.00 0.00 0.00; In -0.13 -1.72 1.13; In 0.50 0.96 -1.76; In -1.71 1.24 0.62; O -0.03 2.50 -0.36; O -1.23 -0.06 2.33; Zn 2.17 1.20 1.24; O 1.14 -2.63 -0.36; O 1.23 -0.87 -2.53; O -1.99 -2.25 0.45; In 2.82 -1.41 -1.14", "imaginary_wavenumber_cm⁻¹": 135}, "end": {"metals_about_the_emptied_site": "In3Zn"}, "end_over_the_start_eV": {"r²SCAN": 0.22, "HSE06": 0.3, "DD-PBE0": 0.31, "HISS": 0.38, "HSE06, relaxed": 0.29}, "barrier_eV": {"r²SCAN": 1.04, "HSE06": 1.14, "DD-PBE0": 1.15, "HISS": 1.29, "HSE06, relaxed": 1.13}, "barrier's_range_across_methods": {"eV": 0.24, "percent_of_their_mean": 21}, "zero-point_change_eV": -0.04, "rates": {"100 °C": {"prefactor_THz": 69.0, "log10_of_the_rate_per_second": {"r²SCAN": -0.3, "HSE06": -1.6, "DD-PBE0": -1.7, "HISS": -3.5, "HSE06, relaxed": -1.4}, "range_in_decades": 3.3}, "250 °C": {"prefactor_THz": 61.0, "log10_of_the_rate_per_second": {"r²SCAN": 3.7, "HSE06": 2.8, "DD-PBE0": 2.7, "HISS": 1.4, "HSE06, relaxed": 2.9}, "range_in_decades": 2.3}, "400 °C": {"prefactor_THz": 59.0, "log10_of_the_rate_per_second": {"r²SCAN": 6.0, "HSE06": 5.2, "DD-PBE0": 5.2, "HISS": 4.1, "HSE06, relaxed": 5.3}, "range_in_decades": 1.8}}}]}, {"charge": "0", "start": {"vacant_O_site_in_the_perfect_film": {"its_metals_(and_how_many_O_each_has)": "In at 2.09 Å (5 O), In at 2.10 Å (6 O), In at 2.12 Å (6 O), In at 2.36 Å (6 O)", "Bader_charge_e": -1.3, "electron's_potential_energy_over_the_mean_at_O_eV": 0.45}, "trapped_electrons": {"of_the_highest_filled_level": "In with 4 O has 16% (and gains 0.58 e), In with 4 O has 10% (and gains 0.34 e), In with 5 O has 6% (and gains 0.20 e)", "closest_of_those_metals": "In–In at 3.02 Å, against 3.24 in the perfect film"}}, "search": "13 relaxations at neighbouring places, 11 NEBs and 12 saddles", "ionising": "It can give electrons to the conduction band. In r²SCAN the lowest such way found has its top 0.00 eV over the start. That is only an upper bound, and has no rate, since the band lies well over its true edge at this k-point.", "hops": "None with a converged saddle and its electrons trapped all the way was found within about 3.5 eV, which doesn't show that there is none."}], "note_on_the_runs": "A run of rough relaxations has up to four, with the time of all and the steps of the longest.", "run_times": ["rough r²SCAN relaxations of a search, in our DFT code, 7 runs (173 atoms): 50 to 362 s each on 8 vCPUs (AMD EPYC).", "rough r²SCAN bands, with their saddles and descents, in our DFT code, 28 runs (173 atoms): 164 to 1,402 s each on 8 vCPUs (AMD EPYC).", "r²SCAN saddle search and single point, in our DFT code, 3 runs (173 atoms): 312 to 362 s each on 8 vCPUs (AMD EPYC).", "single points in HSE06, DD-PBE0, HISS, with the search for lower states, in our DFT code, 6 runs (173 atoms): 43 to 56 s each on one H200.", "HSE06 saddle search and single point, in our DFT code, 3 runs (173 atoms): 30 to 42 s each on one H200.", "r²SCAN relaxation and single point, in our DFT code, 4 runs (173 atoms): 311 to 366 s each on 8 vCPUs (AMD EPYC).", "HSE06 relaxation and single point, in our DFT code, 3 runs (173 atoms): 29 to 30 s each on one H200.", "the whole cell's rough r²SCAN force constants, by finite differences, in our DFT code, 4 runs (173 atoms): 182 to 211 s each on one H200.", "the whole cell's rough r²SCAN force constants, by finite differences, in our DFT code, 2 runs (173 atoms): 193 to 291 s each on one H100.", "single points in r²SCAN, HSE06, DD-PBE0, HISS, with the search for lower states, in our DFT code, 3 runs (173 atoms): 41 to 71 s each on one H100."]}